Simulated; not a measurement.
{"formula": "RaBiAtO6", "space_group": "P312", "property": "orbital make-up of the electronic states", "method": {"name": "r²SCAN, with Löwdin's projections of the states", "program": "our DFT code", "known_error": "In our tests on 61 crystals, our DFT code and VASP agreed within 0.05 eV on a centre and 1 point on a share nine times in ten, but another choice of orbitals often changes a share by 10 to 60% of itself, and typically moves a centre by 0.1 eV, or by 0.3 for an early metal's d and 0.7 for a metal's p."}, "notes": ["Our DFT code projects the states on free atoms' orbitals, made orthogonal by Löwdin's method, and our own script averages over energy, so counts and shares are approximate.", "A shell's centre is the mean energy of the middle 80% of its filled states, over all its element's atoms, and its marks are the means around their 10% and 90% points. Its count includes its share of the bonds, so a formally empty shell has one too.", "What a shell has below the lowest energy that is counted, as in the 2s bands of N, O and F, is left out, so its count can be short.", "Energies are from the valence-band top, and states are counted down to −12 eV, or −17 for Bi 6s. A shell may have gaps between its marks, so its centre is a mean and needn't be a level. Weight in a distant band can pull a mark far out, and the centre too.", "The shares of the highest filled and the lowest empty state are means over any states that are degenerate with them. Those within 0.3 eV can differ, since a flatter band nearby can outweigh that state.", "The rest of the states lies in shells that aren't named, such as most elements' outer s, or in no orbital, as between the atoms. Most metals' empty p shells aren't projected on, so their neighbours' counts and shares take in part of that weight.", "The empty d shell of Ra is projected on for the shares, and not for the counts.", "The d shell of Ra is wide enough to take in part of the neighbours' states, so its weight in the filled states can be too high.", "These states are calculated without spin–orbit coupling, which would split At 6p and Bi 6p.", "The remaining notes are on the crystal's structure and ground state.", "Nearly all the compounds of At and Ra from which the hull is built are copies of like elements' compounds, so a missing competing phase is likelier than usual.", "Spin–orbit coupling, left out unless a result names it, is strong in At. In our r²SCAN tests it raised four astatides' formation energies by 0.2 eV per At atom, lowered KAtF₄'s by as much, and narrowed the astatides' gaps by up to 0.9 eV."], "values": {"filled_shells": {"Bi 6s": {"electrons_per_atom": 1.0, "centre_eV": -8.99, "lower_mark_eV": -11.3, "upper_mark_eV": -8.4}, "Bi 6p": {"electrons_per_atom": 1.1, "centre_eV": -4.29, "lower_mark_eV": -5.9, "upper_mark_eV": -3.1}, "At 6p": {"electrons_per_atom": 2.0, "centre_eV": -5.44, "lower_mark_eV": -5.9, "upper_mark_eV": -4.3}, "O 2p": {"electrons_per_atom": 5.0, "centre_eV": -2.39, "lower_mark_eV": -5.5, "upper_mark_eV": -1.0}}, "shares_within_0.3_eV_of_the_valence_band_top_percent": {"O 2p": 82, "Ra 6d": 1, "Bi 6s": 1, "the rest": 15}, "shares_within_0.3_eV_of_the_conduction_band_bottom_percent": {"O 2p": 58, "Bi 6s": 30, "Ra 6d": 3, "At 6p": 1, "the rest": 9}, "shares_of_the_highest_filled_state_percent": {"O 2p": 83, "Ra 6d": 1, "the rest": 16}, "shares_of_the_lowest_empty_state_percent": {"O 2p": 57, "Bi 6s": 24, "the rest": 19}}, "structure": {"cell": {"a": 5.758, "c": 5.858}, "sites": [["Ra", "1a", 0, 0, 0], ["Bi", "1d", "1/3", "2/3", 0.5], ["At", "1f", "2/3", "1/3", 0.5], ["O", "6l", 0.0069, 0.389, 0.7017]], "relaxed_in": "r²SCAN", "starting_structure": "a guess, made by putting other elements into another crystal's structure, with its cell estimated from like compounds, by learned potentials and a fit to DFT's volumes"}, "ground_state": {"method": "r²SCAN", "program": "our DFT code", "energy_above_hull_meV_per_atom": 35, "magnetic_order": "none"}, "notes_on_the_results": {"notes": ["The remaining notes are on the crystal's structure and ground state.", "Without spin–orbit coupling, a wide gap in r²SCAN of an oxide of Bi is typically within about 10% of the measured edge of absorption."]}, "run_times": {"this_property": ["Our DFT code, r²SCAN single point with density of states, 2 runs (9 atoms, 5×5×5 k-mesh, 1,210-point k-mesh for the density of states): 9 to 10 s each on 16 vCPUs (AMD EPYC).", "Of these, the runs added for the analysis of the shells (methods run: r²SCAN) used 2.4 vCPU-minutes.", "Of these, the runs added for the analysis of the band edges (methods run: r²SCAN) used 2.7 vCPU-minutes.", "A calculation may also rest on runs that weren't added for it."]}}